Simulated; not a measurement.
{"material": "Fd-3m LaRh₂(111) on Fm-3m HfO₂(111)", "family": "metals on semiconductors and insulators", "design": {"substrate": "HfO2 Fm-3m", "film": "LaRh2", "fit": 1}, "method": "One abrupt interface between two stoichiometric slabs in vacuum, at 0 K, with the film strained to the substrate. Indices are on the axes of each space group's standard setting. Each crystal was relaxed beforehand in r²SCAN+rVV10 in VASP. The learned potential PET-MAD ranked its faces and endings, and with D3 chose the arrangement, and but for magnetic metals and some other magnets set the film's thinning and inner displacements and each slab's far face, which DFT holds as they are. r²SCAN+rVV10 in our DFT code (PAW, 480 eV, dipole correction) relaxed up to 6 Å on each side of the interface, and the same atoms of each slab alone, for up to three pairs of endings. The values are those of the pair with the highest work of separation less the cost of its two cuts, which is the potential's less what the bare slabs gain in DFT. Band edges are those of the unstrained bulk crystals in HSE06, plus any spin–orbit shift from r²SCAN in VASP, lined up by the atoms' potentials in each slab's middle, and followed to the interface along any field there.", "check_against_measurements": {"summary": "The barriers were compared with published measurements on 249 pairs, whatever face was measured and with a pair's two barriers related by its measured gap, and were 0.45 eV off for electrons and 0.53 for holes (root mean square), with the largest misses on wide gaps. Their differences between two substrates under one metal beat predicting none, though for electrons only narrowly without the gaps of over 5 eV, but those between two metals on one substrate didn't: they were 0.44 eV off against 0.38, though 70% of those measured at 0.2 eV or more had the right sign. The works were compared with those of 62 pairs, mostly from liquid drops on ceramics or glass and then raised by 28% (the median by which the solid metals' calculated surface energies exceed their liquids' measured surface tensions), and were 0.76 J/m² too high on average, most of all on nitrides, SiC and diamond, and their differences were worse than predicting none (1.04 against 0.54 J/m²). The dipole is unchecked. Where two metals' barriers were calculated to differ by 0.65 eV or more, the measured difference was typically a third of that, so a ranking of metals is the calculation's, and may not hold in real contacts. The 25 electron barriers that were calculated at 0.6 eV or less, with 1.5 eV or more for holes, were 0.5 eV too low on average. About a fifth of the library was added after this comparison: most of its magnets, ordered alloys and semimetals, every crystal of over 24 atoms, and those with Pr, Nd or a noble gas. Eleven electron barriers with those metals, seven of them Cr's, were then 0.77 eV off, or 0.43 without Cr on BN, which was 2.2 eV too low. Three more were stopped unfinished.", "properties": {"electron barrier": {"bar": "missed, with an error in a change of substrate of 0.63 eV, against a bar of 0.40 and 1.31 for predicting no change", "least_change_taken_as_resolved": "0.65 eV"}, "hole barrier": {"bar": "missed, with an error in a change of substrate of 0.80 eV, against a bar of 0.40 and 1.71 for predicting no change", "least_change_taken_as_resolved": "0.8 eV"}}, "failed": {"a barrier's change between two metals on one substrate": "an error of 0.44 eV, against a bar of 0.40 and 0.38 for predicting no change", "work of separation": "an error in a change of 1.04 J/m², against a bar of 0.45 and 0.54 for predicting no change"}}, "known_limit": "Against measurements of liquid metals on crystals with a gap, this method's works of separation did worse than predicting no change. They are those of ideal, clean faces, and can be many times the measured ones, above all on diamond, SiC and nitrides. Our DFT code often warns that a k-mesh, which is shifted off Γ, lacks the crystal's symmetry. For 107 bulk crystals with that warning, the HSE06 gaps were within 0.1 eV of VASP's. Its effect on the slabs is untested.", "warnings": ["Nothing tests how far the two crystals would react in time, or whether this interface could be grown. Other faces, endings or oxygen contents can give very different values."], "substrate": {"formula": "HfO2", "space_group": "Fm-3m", "lattice_lengths_A": [5.038, 5.038, 5.038], "face": "(111)", "cells_in_the_ending": 1, "outer_planes_before_relaxing": "O, Hf at 0.7 Å, O at 1.5 Å, O at 2.9 Å", "on_the_relaxed_bare_face": "each element's outermost atom lies at a depth of 0.0 Å for O and 0.8 Å for Hf", "hse06_gap_eV": 5.43, "r2scan_rvv10_gap_without_spin_orbit_coupling_eV": 4.29, "spin_orbit_coupling_included": true, "bare_ionisation_energy_eV": 7.87, "bare_electron_affinity_eV": 2.43}, "film": {"formula": "LaRh2", "space_group": "Fd-3m", "lattice_lengths_A": [7.628, 7.628, 7.628], "face": "(111)", "cells_in_the_ending": 1, "outer_planes_before_relaxing": "Rh, La at 0.6 Å, Rh₃ at 2.2 Å", "on_the_relaxed_bare_face": "each element's outermost atom lies at a depth of 0.0 Å for Rh and 0.2 Å for La", "note": "The lattice lengths are the unstrained crystal's, and the bare levels the strained film's.", "bare_work_function_eV": 3.02}, "fit": "3 cells of LaRh₂(111) on 7 of HfO₂(111), with [11-2] along [2-31], in 76.9 Å² and 201 atoms; the film is strained by +0.9% and +0.9% in the plane and −0.7% along its normal", "values": {"electron_barrier_eV": 1.44, "hole_barrier_eV": 3.99, "work_of_separation_J_per_m2": 1.51, "shortest_distance_across_A": 2.12, "interface_dipole_eV": -0.86}, "standard_errors": {}, "definitions": {"electron_barrier_eV": "The substrate's conduction edge less the Fermi level.", "hole_barrier_eV": "The Fermi level less the substrate's valence edge.", "work_of_separation_J_per_m2": "The energy to part the interface into two relaxed slabs, with the film still strained.", "shortest_distance_across_A": "The shortest distance between an atom of the substrate and one of the film.", "interface_dipole_eV": "How far joining raises the film's levels against the substrate's, from where a common vacuum level puts them."}, "search": ["the learned potential PET-MAD, with D3's dispersion, relaxed 32 placings of 2 pairs of endings, and has a work of separation of 1.82 J/m² for this one", "HfO₂ ends, before relaxing and in one cell of its face, in O, Hf at 0.7 Å, O at 1.5 Å, O at 2.9 Å", "LaRh₂ ends, before relaxing and in one cell of its face, in Rh, La at 0.6 Å, Rh₃ at 2.2 Å"], "other_endings": ["in the same DFT with LaRh₂ ending in La, Rh₃ at 1.7 Å, which ranks 0.85 J/m² behind: electron barrier 0.31 eV, hole barrier 5.12 eV, dipole −0.66 eV and work of separation 0.66 J/m², with a bare work function of 2.08 eV for LaRh₂ and La–O nearest across (its joined cell's furthest atom, of O, moved 0.75 Å; less sure, for charge in r²SCAN's own bands)"], "bonding": "shortest distance across 2.12 Å (Rh–O, the film's atom first); contacts within 1.17 times their covalent radii and 0.7 Å of both atoms' shortest: Rh–O 3.9 per nm² at 2.12–2.18 Å, La–O 3.9 per nm² at 2.36–2.40 Å, Rh–Hf 2.6 per nm² at 2.61–2.66 Å", "structure": {"cell_A": [[-1.781, 9.255, 0.0], [-7.125, -6.17, 0.0], [0.0, 0.0, 48.0]], "symbols": "O Hf O O Hf O O Hf O O Hf O O Hf O O Hf O O Hf O O Hf O O Hf O O Hf O O Hf O O Hf O O Hf O O Hf O O Hf O O Hf O O Hf O O Hf O O Hf O O Hf O O Hf O O Hf O O Hf O O Hf O O Hf O O Hf O O Hf O O Hf O O Hf O O Hf O O Hf O O Hf O O Hf O O Hf O O Hf O O Hf O O Hf O O Hf O O Hf O O Hf O O Hf O O Hf O O Hf O O Hf O O Hf O O Hf O O Hf O O Hf O O Hf O La Rh Rh Rh La Rh La Rh Rh Rh La Rh La Rh Rh Rh La Rh La Rh Rh Rh La Rh La Rh Rh Rh La Rh La Rh Rh Rh La Rh La Rh Rh Rh La Rh La Rh Rh Rh La Rh La Rh Rh Rh La Rh", "substrate_atoms": 147, "positions_from_the_learned_potential_A": [[-5.34, -1.03, 7.36], [-5.35, -3.09, 8.16], [-3.56, -2.06, 8.89], [-5.34, -3.09, 10.29], [-3.57, -2.06, 11.03], [-5.34, -1.03, 11.76], [-3.56, -2.06, 13.23], [-5.34, -1.03, 13.95], [-5.34, -3.09, 14.68], [-5.34, -1.03, 16.14], [-5.34, -3.09, 16.86], [-3.56, -2.06, 17.59], [-5.34, -3.09, 19.04], [-3.56, -2.06, 19.77], [-5.34, -1.03, 20.5], [-3.55, -2.08, 22.02], [-5.36, -1.01, 22.67], [-5.34, -3.08, 23.45], [-5.34, -0.95, 24.86], [-5.32, -3.12, 25.5], [-3.72, -2.03, 26.52], [-7.12, 2.06, 7.36], [-7.13, -0.01, 8.16], [-5.34, 1.03, 8.89], [-7.12, -0.0, 10.29], [-5.35, 1.03, 11.03], [-7.12, 2.06, 11.76], [-5.34, 1.03, 13.23], [-7.12, 2.06, 13.95], [-7.12, 0.0, 14.68], [-7.12, 2.06, 16.14], [-7.12, 0.0, 16.86], [-5.34, 1.03, 17.59], [-7.12, 0.0, 19.04], [-5.34, 1.03, 19.77], [-7.12, 2.06, 20.5], [-5.37, 1.02, 22.03], [-7.14, 2.04, 22.65], [-7.22, -0.09, 23.5], [-7.12, 1.98, 24.85], [-7.1, 0.0, 25.66], [-5.28, 1.11, 26.48], [-3.56, 2.06, 7.36], [-3.57, -0.01, 8.16], [-1.78, 1.03, 8.89], [-3.56, -0.0, 10.29], [-1.79, 1.03, 11.03], [-3.56, 2.06, 11.76], [-1.78, 1.03, 13.23], [-3.56, 2.06, 13.95], [-3.56, 0.0, 14.68], [-3.56, 2.06, 16.14], [-3.56, 0.0, 16.86], [-1.78, 1.03, 17.59], [-3.56, 0.0, 19.04], [-1.78, 1.03, 19.77], [-3.56, 2.06, 20.5], [-1.77, 1.06, 22.02], [-3.53, 2.07, 22.67], [-3.55, 0.0, 23.43], [-3.49, 2.01, 24.89], [-3.57, -0.01, 25.54], [-1.72, 0.91, 26.51], [-5.34, 5.14, 7.36], [-5.35, 3.08, 8.16], [-3.56, 4.11, 8.89], [-5.34, 3.08, 10.29], [-3.57, 4.11, 11.03], [-5.34, 5.14, 11.76], [-3.56, 4.11, 13.23], [-5.34, 5.14, 13.95], [-5.34, 3.09, 14.68], [-5.34, 5.14, 16.14], [-5.34, 3.09, 16.86], [-3.56, 4.11, 17.59], [-5.34, 3.09, 19.04], [-3.56, 4.11, 19.77], [-5.34, 5.14, 20.5], [-3.59, 4.11, 21.96], [-5.31, 5.14, 22.65], [-5.32, 3.09, 23.46], [-5.26, 5.2, 24.88], [-5.4, 3.09, 25.51], [-3.72, 3.94, 26.52], [-7.12, -4.11, 7.36], [-1.78, 9.25, 8.16], [-7.12, 4.11, 8.89], [-1.78, 9.25, 10.29], [-7.13, 4.11, 11.03], [-7.12, -4.12, 11.76], [-7.12, 4.11, 13.23], [-7.12, -4.11, 13.95], [-0.0, 0.0, 14.68], [-7.12, -4.11, 16.14], [-0.0, 0.0, 16.86], [-7.12, 4.11, 17.59], [-0.0, 0.0, 19.04], [-7.12, 4.11, 19.77], [-7.12, -4.11, 20.5], [-7.12, 4.11, 22.02], [-7.14, -4.09, 22.64], [-0.02, -0.0, 23.46], [-7.2, -4.06, 24.87], [-7.1, -6.12, 25.5], [-7.13, 4.12, 26.24], [-1.78, 5.14, 7.36], [-1.78, 3.08, 8.16], [-7.12, -2.06, 8.89], [-1.78, 3.08, 10.29], [-7.13, -2.06, 11.03], [-1.78, 5.14, 11.76], [-7.12, -2.06, 13.23], [-1.78, 5.14, 13.95], [-1.78, 3.09, 14.68], [-1.78, 5.14, 16.14], [-1.78, 3.09, 16.86], [-7.12, -2.06, 17.59], [-1.78, 3.09, 19.04], [-7.12, -2.06, 19.77], [-1.78, 5.14, 20.5], [-7.1, -2.07, 21.96], [-1.79, 5.14, 22.59], [-1.81, 3.21, 23.48], [-1.79, 5.14, 25.31], [-1.8, 3.06, 25.67], [-6.89, -2.07, 26.52], [-1.78, -1.03, 7.36], [-3.57, 6.16, 8.16], [-1.78, 7.2, 8.89], [-3.56, 6.17, 10.29], [-1.79, 7.2, 11.03], [-1.78, -1.03, 11.76], [-1.78, 7.2, 13.23], [-1.78, -1.03, 13.95], [-3.56, 6.17, 14.68], [-1.78, -1.03, 16.14], [-3.56, 6.17, 16.86], [-1.78, 7.2, 17.59], [-3.56, 6.17, 19.04], [-1.78, 7.2, 19.77], [-1.78, -1.03, 20.5], [-1.77, 7.23, 21.96], [-1.79, -1.06, 22.67], [-3.44, 6.14, 23.48], [-1.85, -1.08, 24.9], [-3.57, 6.19, 25.69], [-1.82, 7.41, 26.51], [-7.04, 4.18, 40.64], [-3.5, 7.24, 39.22], [-0.81, 0.6, 39.21], [-7.92, 1.59, 39.21], [-7.05, 4.17, 37.46], [-2.3, 8.28, 37.11], [-1.12, 2.11, 36.5], [-8.23, 3.14, 34.87], [-5.57, -3.54, 34.87], [-2.01, -0.45, 34.86], [-1.12, 2.12, 33.19], [-7.06, 4.17, 32.66], [-2.28, 8.3, 32.09], [-5.86, 5.2, 30.48], [-6.77, 2.61, 30.47], [-6.77, -4.57, 30.46], [-2.27, 8.04, 28.76], [-4.8, 6.45, 28.39], [-1.7, 5.21, 40.64], [-5.29, 2.1, 39.22], [-4.38, 4.71, 39.21], [-2.57, 2.62, 39.21], [-1.71, 5.2, 37.46], [-4.08, 3.14, 37.11], [-4.68, 6.23, 36.5], [-2.89, 4.17, 34.87], [-2.0, 6.75, 34.87], [-5.57, 3.66, 34.86], [-4.67, 6.24, 33.19], [-1.71, 5.2, 32.65], [-4.1, 3.16, 32.11], [-7.64, 0.05, 30.43], [-1.41, 3.65, 30.42], [-3.2, 5.72, 30.42], [-3.95, 3.3, 28.78], [-6.21, 1.06, 28.4], [-3.48, 0.06, 40.64], [-7.07, -3.04, 39.22], [-6.16, -0.43, 39.21], [-4.35, -2.52, 39.21], [-3.49, 0.06, 37.46], [-5.87, -2.0, 37.11], [-6.46, 1.08, 36.5], [-4.67, -0.97, 34.87], [-3.79, 1.6, 34.87], [-7.35, -1.48, 34.86], [-6.46, 1.08, 33.19], [-3.49, 0.06, 32.73], [-5.87, -2.01, 32.09], [-2.32, 1.08, 30.57], [-3.19, -1.48, 30.58], [-4.97, 0.56, 30.58], [-6.07, -1.94, 28.75], [-1.28, 1.89, 28.38]], "relaxed_positions_A": [[-5.34, -1.03, 7.36], [-5.35, -3.09, 8.16], [-3.56, -2.06, 8.89], [-5.34, -3.09, 10.29], [-3.57, -2.06, 11.03], [-5.34, -1.03, 11.76], [-3.56, -2.06, 13.23], [-5.34, -1.03, 13.95], [-5.34, -3.09, 14.68], [-5.34, -1.03, 16.14], [-5.34, -3.09, 16.86], [-3.56, -2.06, 17.59], [-5.34, -3.09, 19.04], [-3.56, -2.06, 19.77], [-5.34, -1.03, 20.5], [-3.61, -2.05, 22.0], [-5.38, -1.0, 22.7], [-5.35, -3.13, 23.47], [-5.37, -0.95, 24.81], [-5.32, -3.1, 25.51], [-3.89, -1.93, 26.57], [-7.12, 2.06, 7.36], [-7.13, -0.01, 8.16], [-5.34, 1.03, 8.89], [-7.12, -0.0, 10.29], [-5.35, 1.03, 11.03], [-7.12, 2.06, 11.76], [-5.34, 1.03, 13.23], [-7.12, 2.06, 13.95], [-7.12, 0.0, 14.68], [-7.12, 2.06, 16.14], [-7.12, 0.0, 16.86], [-5.34, 1.03, 17.59], [-7.12, 0.0, 19.04], [-5.34, 1.03, 19.77], [-7.12, 2.06, 20.5], [-5.38, 1.03, 22.03], [-7.14, 2.05, 22.69], [-7.27, -0.09, 23.48], [-7.12, 1.97, 24.85], [-7.15, 0.01, 25.71], [-5.22, 1.11, 26.41], [-3.56, 2.06, 7.36], [-3.57, -0.01, 8.16], [-1.78, 1.03, 8.89], [-3.56, -0.0, 10.29], [-1.79, 1.03, 11.03], [-3.56, 2.06, 11.76], [-1.78, 1.03, 13.23], [-3.56, 2.06, 13.95], [-3.56, 0.0, 14.68], [-3.56, 2.06, 16.14], [-3.56, 0.0, 16.86], [-1.78, 1.03, 17.59], [-3.56, 0.0, 19.04], [-1.78, 1.03, 19.77], [-3.56, 2.06, 20.5], [-1.76, 1.03, 21.98], [-3.48, 2.08, 22.73], [-3.53, 0.02, 23.44], [-3.4, 2.05, 24.88], [-3.56, -0.02, 25.55], [-1.75, 0.77, 26.49], [-5.34, 5.14, 7.36], [-5.35, 3.08, 8.16], [-3.56, 4.11, 8.89], [-5.34, 3.08, 10.29], [-3.57, 4.11, 11.03], [-5.34, 5.14, 11.76], [-3.56, 4.11, 13.23], [-5.34, 5.14, 13.95], [-5.34, 3.09, 14.68], [-5.34, 5.14, 16.14], [-5.34, 3.09, 16.86], [-3.56, 4.11, 17.59], [-5.34, 3.09, 19.04], [-3.56, 4.11, 19.77], [-5.34, 5.14, 20.5], [-3.63, 4.06, 21.91], [-5.29, 5.15, 22.7], [-5.32, 3.12, 23.5], [-5.2, 5.27, 24.91], [-5.37, 3.08, 25.54], [-3.73, 3.91, 26.58], [-7.12, -4.11, 7.36], [-1.78, 9.25, 8.16], [-7.12, 4.11, 8.89], [-1.78, 9.25, 10.29], [-7.13, 4.11, 11.03], [-7.12, -4.12, 11.76], [-7.12, 4.11, 13.23], [-7.12, -4.11, 13.95], [0.0, 0.0, 14.68], [-7.12, -4.11, 16.14], [0.0, 0.0, 16.86], [-7.12, 4.11, 17.59], [0.0, 0.0, 19.04], [-7.12, 4.11, 19.77], [-7.12, -4.11, 20.5], [-7.14, 4.08, 21.99], [-7.16, -4.08, 22.69], [-0.05, 0.01, 23.5], [-7.26, -4.03, 24.9], [-7.11, -6.12, 25.53], [-7.12, 4.13, 26.19], [-1.78, 5.14, 7.36], [-1.78, 3.08, 8.16], [-7.12, -2.06, 8.89], [-1.78, 3.08, 10.29], [-7.13, -2.06, 11.03], [-1.78, 5.14, 11.76], [-7.12, -2.06, 13.23], [-1.78, 5.14, 13.95], [-1.78, 3.09, 14.68], [-1.78, 5.14, 16.14], [-1.78, 3.09, 16.86], [-7.12, -2.06, 17.59], [-1.78, 3.09, 19.04], [-7.12, -2.06, 19.77], [-1.78, 5.14, 20.5], [-7.05, -2.07, 21.92], [-1.8, 5.14, 22.63], [-1.78, 3.2, 23.33], [-1.84, 5.12, 25.31], [-1.76, 3.06, 25.91], [-6.9, -2.03, 26.51], [-1.78, -1.03, 7.36], [-3.57, 6.16, 8.16], [-1.78, 7.2, 8.89], [-3.56, 6.17, 10.29], [-1.79, 7.2, 11.03], [-1.78, -1.03, 11.76], [-1.78, 7.2, 13.23], [-1.78, -1.03, 13.95], [-3.56, 6.17, 14.68], [-1.78, -1.03, 16.14], [-3.56, 6.17, 16.86], [-1.78, 7.2, 17.59], [-3.56, 6.17, 19.04], [-1.78, 7.2, 19.77], [-1.78, -1.03, 20.5], [-1.74, 7.28, 21.93], [-1.8, -1.1, 22.72], [-3.47, 6.11, 23.25], [-1.9, -1.22, 24.89], [-3.59, 6.16, 25.97], [-1.79, 7.41, 26.52], [-7.04, 4.2, 40.58], [-3.5, 7.26, 39.15], [-0.81, 0.62, 39.15], [-7.91, 1.61, 39.15], [-7.05, 4.19, 37.4], [-2.3, 8.3, 37.05], [-1.12, 2.13, 36.44], [-8.23, 3.16, 34.81], [-5.57, -3.52, 34.8], [-2.01, -0.43, 34.8], [-1.11, 2.15, 33.14], [-7.07, 4.2, 32.6], [-2.29, 8.33, 32.09], [-5.84, 5.22, 30.45], [-6.74, 2.64, 30.43], [-6.74, -4.54, 30.41], [-2.16, 8.04, 28.79], [-4.69, 6.48, 28.31], [-1.7, 5.22, 40.58], [-5.28, 2.12, 39.15], [-4.37, 4.73, 39.15], [-2.57, 2.64, 39.15], [-1.71, 5.22, 37.4], [-4.08, 3.16, 37.05], [-4.68, 6.25, 36.44], [-2.89, 4.19, 34.81], [-2.0, 6.76, 34.8], [-5.57, 3.68, 34.8], [-4.67, 6.25, 33.15], [-1.7, 5.22, 32.62], [-4.11, 3.16, 32.12], [-7.6, 0.05, 30.45], [-1.4, 3.66, 30.43], [-3.18, 5.76, 30.44], [-3.95, 3.34, 28.86], [-6.19, 1.06, 28.3], [-3.48, 0.08, 40.58], [-7.07, -3.03, 39.15], [-6.16, -0.41, 39.15], [-4.35, -2.5, 39.15], [-3.49, 0.08, 37.4], [-5.86, -1.98, 37.05], [-6.46, 1.1, 36.44], [-4.67, -0.95, 34.81], [-3.78, 1.62, 34.8], [-7.35, -1.46, 34.8], [-6.47, 1.1, 33.15], [-3.5, 0.09, 32.67], [-5.85, -2.0, 32.07], [-2.31, 1.11, 30.54], [-3.17, -1.44, 30.55], [-4.94, 0.57, 30.51], [-6.07, -1.91, 28.75], [-1.29, 1.93, 28.28]], "largest_force_eV_per_A": 0.076}, "run_times": ["structure search with the learned potential PET-MAD and D3 (201 atoms): 700 s on 16 vCPUs (AMD EPYC).", "r²SCAN+rVV10 potentials and edges of a bulk crystal in our DFT code (3 atoms): 7 s on 16 vCPUs (Intel Xeon).", "HSE06 band edges of a bulk crystal in our DFT code (3 atoms): 8 s on 16 vCPUs (Intel Xeon).", "r²SCAN+rVV10 relaxation of a slab in our DFT code, 3 runs (147 to 201 atoms): 82 to 1,177 s each on 16 vCPUs (AMD EPYC).", "r²SCAN+rVV10 single point of a slab in our DFT code, 2 runs (201 atoms): 445 to 653 s each on 60 vCPUs (AMD EPYC, Intel Xeon).", "r²SCAN+rVV10 single point of a slab in our DFT code (147 atoms): 133 s on 16 vCPUs (AMD EPYC).", "r²SCAN+rVV10 relaxation of a slab in our DFT code, 2 runs (54 atoms): 248 to 304 s each on 16 vCPUs (AMD EPYC).", "r²SCAN+rVV10 single point of a slab in our DFT code, 2 runs (54 atoms): 209 to 216 s each on 16 vCPUs (AMD EPYC)."]}